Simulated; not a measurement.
{"material": "P6₃/mmc Zr(10-10) on P4₂/mnm ZnSb₂O₆(101)", "family": "metals on semiconductors and insulators", "design": {"substrate": "ZnSb2O6", "film": "Zr", "fit": 1}, "method": "One abrupt interface between two stoichiometric slabs in vacuum, at 0 K, with the film strained to the substrate. Indices are on the axes of each space group's standard setting. Each crystal was relaxed beforehand in r²SCAN+rVV10 in VASP. The learned potential PET-MAD ranked its faces and endings, and with D3 chose the arrangement, and but for magnetic metals and some other magnets set the film's thinning and inner displacements and each slab's far face, which DFT holds as they are. r²SCAN+rVV10 in our DFT code (PAW, 480 eV, dipole correction) relaxed up to 6 Å on each side of the interface, and the same atoms of each slab alone, for up to three pairs of endings. The values are those of the pair with the highest work of separation less the cost of its two cuts, which is the potential's less what the bare slabs gain in DFT. Band edges are those of the unstrained bulk crystals in HSE06, plus any spin–orbit shift from r²SCAN in VASP, lined up by the atoms' potentials in each slab's middle, and followed to the interface along any field there.", "check_against_measurements": {"summary": "The barriers were compared with published measurements on 249 pairs, whatever face was measured and with a pair's two barriers related by its measured gap, and were 0.45 eV off for electrons and 0.53 for holes (root mean square), with the largest misses on wide gaps. Their differences between two substrates under one metal beat predicting none, though for electrons only narrowly without the gaps of over 5 eV, but those between two metals on one substrate didn't: they were 0.44 eV off against 0.38, though 70% of those measured at 0.2 eV or more had the right sign. The works were compared with those of 62 pairs, mostly from liquid drops on ceramics or glass and then raised by 28% (the median by which the solid metals' calculated surface energies exceed their liquids' measured surface tensions), and were 0.76 J/m² too high on average, most of all on nitrides, SiC and diamond, and their differences were worse than predicting none (1.04 against 0.54 J/m²). The dipole is unchecked. Where two metals' barriers were calculated to differ by 0.65 eV or more, the measured difference was typically a third of that, so a ranking of metals is the calculation's, and may not hold in real contacts. The 25 electron barriers that were calculated at 0.6 eV or less, with 1.5 eV or more for holes, were 0.5 eV too low on average. About a fifth of the library was added after this comparison: most of its magnets, ordered alloys and semimetals, every crystal of over 24 atoms, and those with Pr, Nd or a noble gas. Eleven electron barriers with those metals, seven of them Cr's, were then 0.77 eV off, or 0.43 without Cr on BN, which was 2.2 eV too low. Three more were stopped unfinished.", "properties": {"electron barrier": {"bar": "missed, with an error in a change of substrate of 0.63 eV, against a bar of 0.40 and 1.31 for predicting no change", "least_change_taken_as_resolved": "0.65 eV"}, "hole barrier": {"bar": "missed, with an error in a change of substrate of 0.80 eV, against a bar of 0.40 and 1.71 for predicting no change", "least_change_taken_as_resolved": "0.8 eV"}}, "failed": {"a barrier's change between two metals on one substrate": "an error of 0.44 eV, against a bar of 0.40 and 0.38 for predicting no change", "work of separation": "an error in a change of 1.04 J/m², against a bar of 0.45 and 0.54 for predicting no change"}}, "known_limit": "Against measurements of liquid metals on crystals with a gap, this method's works of separation did worse than predicting no change. They are those of ideal, clean faces, and can be many times the measured ones, above all on diamond, SiC and nitrides.", "warnings": ["Nothing tests how far the two crystals would react in time, or whether this interface could be grown. Other faces, endings or oxygen contents can give very different values."], "caution": "Some of these results are doubtful; see the notes after them.", "substrate": {"formula": "ZnSb2O6", "space_group": "P4_2/mnm", "lattice_lengths_A": [4.668, 4.668, 9.299], "face": "(101)", "cells_in_the_ending": 1, "outer_planes_before_relaxing": "ZnO₂, Sb₂O₄ at 1.5 Å, Sb₂O₄ at 2.9 Å (the cut goes through a plane of Zn₂O₄, and leaves it partly filled, with ZnO₂)", "on_the_relaxed_bare_face": "each element's outermost atom lies at a depth of 0.0 Å for O, 0.4 Å for Zn and 1.6 Å for Sb", "hse06_gap_eV": 2.81, "r2scan_rvv10_gap_without_spin_orbit_coupling_eV": 1.65, "spin_orbit_coupling_included": true, "bare_ionisation_energy_eV": 9.01, "bare_electron_affinity_eV": 6.2}, "film": {"formula": "Zr", "space_group": "P6_3/mmc", "lattice_lengths_A": [3.236, 3.236, 5.14], "face": "(10-10)", "cells_in_the_ending": 1, "outer_planes_before_relaxing": "Zr, Zr at 0.9 Å, Zr at 2.8 Å", "note": "The lattice lengths are the unstrained crystal's, and the bare levels the strained film's.", "bare_work_function_eV": 3.76}, "fit": "6 cells of Zr(10-10) on 2 of ZnSb₂O₆(101), with [1-210] along [010], in 97.1 Å² and 240 atoms; the film is strained by +1.2% and −3.9% in the plane and +1.4% along its normal", "values": {"electron_barrier_eV": -0.49, "hole_barrier_eV": 3.3, "work_of_separation_J_per_m2": 6.64, "shortest_distance_across_A": 1.97, "interface_dipole_eV": -1.95}, "standard_errors": {"electron_barrier_eV": 0.49, "hole_barrier_eV": 0.49, "interface_dipole_eV": 0.49}, "definitions": {"electron_barrier_eV": "The substrate's conduction edge less the Fermi level.", "hole_barrier_eV": "The Fermi level less the substrate's valence edge.", "work_of_separation_J_per_m2": "The energy to part the interface into two relaxed slabs, with the film still strained.", "shortest_distance_across_A": "The shortest distance between an atom of the substrate and one of the film.", "interface_dipole_eV": "How far joining raises the film's levels against the substrate's, from where a common vacuum level puts them.", "standard_errors": "Rough allowances for tied endings, a field in a slab, charge in r²SCAN's bands or a semimetal's gap on the k-mesh. They aren't statistical, and leave out the method's own error."}, "search": ["the learned potential PET-MAD, with D3's dispersion, relaxed 32 placings, and has a work of separation of 5.88 J/m² for this one", "ZnSb₂O₆ ends, before relaxing and in one cell of its face, in ZnO₂, Sb₂O₄ at 1.5 Å, Sb₂O₄ at 2.9 Å (the cut goes through a plane of Zn₂O₄, and leaves it partly filled, with ZnO₂)", "Zr ends, before relaxing and in one cell of its face, in Zr, Zr at 0.9 Å, Zr at 2.8 Å"], "other_endings": [], "bonding": "shortest distance across 1.97 Å (Zr–O, the film's atom first); contacts within 1.17 times their covalent radii and 0.7 Å of both atoms' shortest: Zr–O 35.0 per nm² at 1.97–2.57 Å, Zr–Sb 4.1 per nm² at 2.74–3.02 Å", "structure": {"cell_A": [[9.335, 0.0, 0.0], [0.0, 10.405, 0.0], [0.0, 0.0, 48.0]], "symbols": "O Zn O O O Sb Sb O O O O Sb Sb O O O O Zn Zn O O O O Sb Sb O O O O Sb Sb O O O O Zn Zn O O O O Sb Sb O O O O Sb Sb O O O O Zn Zn O O O O Sb Sb O O O O Sb Sb O O O O Zn Zn O O O O Sb Sb O O O O Sb Sb O O O Zn O O Zn O O O Sb Sb O O O O Sb Sb O O O O Zn Zn O O O O Sb Sb O O O O Sb Sb O O O O Zn Zn O O O O Sb Sb O O O O Sb Sb O O O O Zn Zn O O O O Sb Sb O O O O Sb Sb O O O O Zn Zn O O O O Sb Sb O O O O Sb Sb O O O Zn O Zr Zr Zr Zr Zr Zr Zr Zr Zr Zr Zr Zr Zr Zr Zr Zr Zr Zr Zr Zr Zr Zr Zr Zr Zr Zr Zr Zr Zr Zr Zr Zr Zr Zr Zr Zr Zr Zr Zr Zr Zr Zr Zr Zr Zr Zr Zr Zr Zr Zr Zr Zr Zr Zr Zr Zr Zr Zr Zr Zr", "substrate_atoms": 180, "positions_from_the_learned_potential_A": [[4.12, 0.26, 6.88], [0.16, 2.08, 7.29], [1.11, 3.72, 7.04], [3.28, 2.7, 8.45], [3.81, 7.93, 8.23], [9.25, 9.72, 8.46], [2.13, 4.41, 8.49], [1.39, 6.19, 8.5], [1.14, 0.91, 8.63], [3.37, 10.38, 9.81], [3.72, 5.13, 9.48], [9.33, 6.89, 9.71], [2.38, 1.68, 9.91], [1.4, 3.42, 10.02], [0.96, 8.68, 9.82], [3.75, 2.32, 11.17], [3.28, 7.45, 11.08], [9.32, 4.18, 11.25], [2.32, 9.29, 11.22], [0.92, 5.99, 11.27], [1.42, 0.76, 11.37], [3.21, 4.78, 12.5], [3.77, 9.97, 12.53], [0.0, 1.36, 12.61], [2.33, 6.56, 12.61], [1.4, 8.3, 12.78], [0.93, 3.1, 12.78], [3.26, 2.04, 13.84], [3.74, 7.24, 13.84], [0.0, 8.98, 14.01], [2.33, 3.78, 14.01], [1.45, 5.57, 14.1], [0.88, 0.36, 14.1], [3.74, 4.36, 15.28], [3.26, 9.56, 15.28], [0.0, 6.22, 15.39], [2.33, 1.01, 15.39], [0.93, 8.07, 15.5], [1.4, 2.87, 15.5], [3.22, 6.87, 16.69], [3.78, 1.66, 16.69], [0.0, 3.45, 16.78], [2.33, 8.66, 16.78], [1.4, 10.4, 16.95], [0.93, 5.2, 16.95], [3.26, 4.13, 18.01], [3.74, 9.33, 18.01], [0.0, 0.67, 18.18], [2.33, 5.87, 18.18], [1.45, 7.66, 18.27], [0.88, 2.46, 18.27], [3.74, 6.46, 19.46], [3.26, 1.25, 19.46], [0.0, 8.31, 19.57], [2.33, 3.11, 19.57], [0.93, 10.17, 19.67], [1.4, 4.96, 19.67], [3.22, 8.96, 20.86], [3.78, 3.76, 20.86], [0.0, 5.55, 20.95], [2.33, 0.35, 20.95], [1.4, 2.09, 21.12], [0.93, 7.29, 21.12], [3.26, 6.22, 22.18], [3.74, 1.02, 22.18], [9.33, 2.75, 22.3], [2.33, 7.98, 22.35], [1.43, 9.76, 22.47], [0.87, 4.54, 22.47], [3.76, 8.59, 23.62], [3.32, 3.31, 23.79], [9.28, 0.06, 23.8], [2.46, 5.06, 23.5], [0.92, 1.83, 23.8], [1.42, 7.03, 23.95], [3.19, 0.63, 25.28], [3.99, 5.94, 24.86], [9.26, 7.73, 25.1], [2.22, 2.36, 25.16], [1.4, 4.25, 25.4], [0.94, 9.41, 25.29], [3.49, 8.23, 26.39], [2.92, 2.73, 27.0], [9.26, 4.76, 26.77], [2.16, 10.01, 26.78], [0.94, 1.39, 26.38], [0.99, 7.1, 26.67], [2.57, 2.16, 29.68], [2.46, 6.12, 25.89], [8.94, 8.16, 29.26], [8.79, 0.26, 6.88], [4.83, 2.08, 7.29], [5.78, 3.72, 7.04], [7.95, 2.7, 8.45], [8.48, 7.93, 8.23], [4.59, 9.72, 8.46], [6.8, 4.41, 8.49], [6.06, 6.19, 8.5], [5.81, 0.91, 8.63], [8.03, 10.38, 9.81], [8.39, 5.13, 9.48], [4.66, 6.89, 9.71], [7.05, 1.68, 9.91], [6.07, 3.42, 10.02], [5.63, 8.68, 9.82], [8.41, 2.32, 11.17], [7.94, 7.45, 11.08], [4.65, 4.18, 11.25], [6.99, 9.29, 11.22], [5.59, 5.99, 11.27], [6.09, 0.76, 11.37], [7.88, 4.78, 12.5], [8.44, 9.97, 12.53], [4.67, 1.36, 12.61], [7.0, 6.56, 12.61], [6.07, 8.3, 12.78], [5.6, 3.1, 12.78], [7.93, 2.04, 13.84], [8.41, 7.24, 13.84], [4.67, 8.98, 14.01], [7.0, 3.78, 14.01], [6.12, 5.57, 14.1], [5.55, 0.36, 14.1], [8.41, 4.36, 15.28], [7.93, 9.56, 15.28], [4.67, 6.22, 15.39], [7.0, 1.01, 15.39], [5.6, 8.07, 15.5], [6.07, 2.87, 15.5], [7.89, 6.87, 16.69], [8.45, 1.66, 16.69], [4.67, 3.45, 16.78], [7.0, 8.66, 16.78], [6.07, 10.4, 16.95], [5.6, 5.2, 16.95], [7.93, 4.13, 18.01], [8.41, 9.33, 18.01], [4.67, 0.67, 18.18], [7.0, 5.87, 18.18], [6.12, 7.66, 18.27], [5.55, 2.46, 18.27], [8.41, 6.46, 19.46], [7.93, 1.25, 19.46], [4.67, 8.31, 19.57], [7.0, 3.11, 19.57], [5.6, 10.17, 19.67], [6.07, 4.96, 19.67], [7.89, 8.96, 20.86], [8.45, 3.76, 20.86], [4.67, 5.55, 20.95], [7.0, 0.35, 20.95], [6.07, 2.09, 21.12], [5.6, 7.29, 21.12], [7.93, 6.22, 22.18], [8.41, 1.02, 22.18], [4.68, 2.76, 22.33], [7.01, 7.99, 22.29], [6.12, 9.76, 22.47], [5.53, 4.55, 22.47], [8.38, 8.63, 23.62], [8.02, 3.31, 23.7], [4.61, 0.02, 23.78], [7.09, 5.15, 23.68], [5.55, 1.82, 23.88], [6.24, 7.05, 23.86], [7.67, 0.66, 25.32], [8.43, 5.93, 25.25], [4.83, 7.67, 25.01], [6.94, 2.44, 25.13], [6.18, 4.21, 25.18], [5.66, 9.42, 25.29], [8.05, 8.43, 26.57], [8.22, 3.02, 26.65], [3.4, 5.08, 28.06], [6.75, 10.01, 26.94], [5.83, 2.16, 26.92], [5.76, 6.98, 26.79], [7.04, 4.82, 28.51], [5.5, 5.0, 26.68], [5.79, 7.08, 29.57], [5.87, 4.77, 41.12], [4.32, 7.37, 40.1], [4.32, 4.77, 38.39], [2.77, 7.37, 37.34], [5.88, 4.77, 35.56], [4.32, 7.37, 34.52], [4.32, 4.76, 32.78], [2.81, 7.4, 31.64], [5.55, 4.86, 29.98], [4.31, 7.89, 28.28], [5.87, 9.97, 41.12], [4.32, 2.17, 40.1], [4.32, 9.98, 38.39], [2.77, 2.17, 37.34], [5.88, 9.97, 35.56], [4.32, 2.17, 34.52], [4.38, 9.93, 32.71], [2.91, 1.97, 31.8], [5.82, 10.04, 29.73], [4.3, 2.11, 28.35], [8.98, 4.77, 41.12], [7.43, 7.37, 40.1], [7.43, 4.77, 38.39], [5.88, 7.37, 37.34], [8.99, 4.77, 35.56], [7.44, 7.37, 34.52], [7.39, 4.78, 32.66], [5.95, 7.42, 31.67], [8.81, 4.78, 29.8], [7.4, 7.2, 28.21], [8.98, 9.97, 41.12], [7.43, 2.17, 40.1], [7.43, 9.98, 38.39], [5.88, 2.17, 37.34], [8.99, 9.97, 35.56], [7.44, 2.17, 34.52], [7.5, 9.98, 32.66], [5.95, 2.16, 31.49], [8.81, 10.16, 29.75], [7.27, 2.48, 28.54], [2.76, 4.77, 41.12], [1.21, 7.37, 40.1], [1.21, 4.77, 38.39], [8.99, 7.37, 37.34], [2.77, 4.77, 35.56], [1.21, 7.37, 34.52], [1.17, 4.81, 32.92], [9.07, 7.42, 31.42], [2.31, 4.42, 30.42], [1.32, 7.12, 28.7], [2.76, 9.97, 41.12], [1.21, 2.17, 40.1], [1.21, 9.98, 38.39], [8.99, 2.17, 37.34], [2.77, 9.97, 35.56], [1.21, 2.17, 34.52], [1.2, 9.95, 32.66], [9.04, 2.25, 31.56], [2.6, 10.12, 29.69], [1.04, 2.17, 28.26]], "relaxed_positions_A": [[4.12, 0.26, 6.88], [0.16, 2.08, 7.29], [1.11, 3.72, 7.04], [3.28, 2.7, 8.45], [3.81, 7.93, 8.23], [9.25, 9.72, 8.46], [2.13, 4.41, 8.49], [1.39, 6.19, 8.5], [1.14, 0.91, 8.63], [3.37, 10.38, 9.81], [3.72, 5.13, 9.48], [9.33, 6.89, 9.71], [2.38, 1.68, 9.91], [1.4, 3.42, 10.02], [0.96, 8.68, 9.82], [3.75, 2.32, 11.17], [3.28, 7.45, 11.08], [9.32, 4.18, 11.25], [2.32, 9.29, 11.22], [0.92, 5.99, 11.27], [1.42, 0.76, 11.37], [3.21, 4.78, 12.5], [3.77, 9.97, 12.53], [0.0, 1.36, 12.61], [2.33, 6.56, 12.61], [1.4, 8.3, 12.78], [0.93, 3.1, 12.78], [3.26, 2.04, 13.84], [3.74, 7.24, 13.84], [0.0, 8.98, 14.01], [2.33, 3.78, 14.01], [1.45, 5.57, 14.1], [0.88, 0.36, 14.1], [3.74, 4.36, 15.28], [3.26, 9.56, 15.28], [0.0, 6.22, 15.39], [2.33, 1.01, 15.39], [0.93, 8.07, 15.5], [1.4, 2.87, 15.5], [3.22, 6.87, 16.69], [3.78, 1.66, 16.69], [0.0, 3.45, 16.78], [2.33, 8.66, 16.78], [1.4, 10.4, 16.95], [0.93, 5.2, 16.95], [3.26, 4.13, 18.01], [3.74, 9.33, 18.01], [0.0, 0.67, 18.18], [2.33, 5.87, 18.18], [1.45, 7.66, 18.27], [0.88, 2.46, 18.27], [3.74, 6.46, 19.46], [3.26, 1.25, 19.46], [0.0, 8.31, 19.57], [2.33, 3.11, 19.57], [0.93, 10.17, 19.67], [1.4, 4.96, 19.67], [3.22, 8.96, 20.86], [3.78, 3.76, 20.86], [0.0, 5.55, 20.95], [2.33, 0.35, 20.95], [1.4, 2.09, 21.12], [0.93, 7.29, 21.12], [3.26, 6.22, 22.18], [3.74, 1.02, 22.18], [9.33, 2.74, 22.34], [2.29, 7.98, 22.38], [1.45, 9.78, 22.44], [0.87, 4.53, 22.42], [3.71, 8.58, 23.64], [3.45, 3.37, 23.77], [9.34, 0.0, 23.7], [2.22, 5.23, 23.62], [0.97, 1.85, 23.83], [1.3, 7.11, 23.91], [3.2, 0.66, 25.26], [3.7, 6.0, 25.05], [9.17, 7.86, 25.23], [2.28, 2.43, 25.16], [1.51, 4.23, 25.22], [1.06, 9.54, 25.24], [3.65, 8.47, 26.47], [3.61, 3.09, 26.54], [9.85, 4.34, 27.99], [2.22, 9.91, 26.75], [1.46, 1.63, 26.85], [1.19, 7.32, 26.71], [1.64, 1.74, 29.93], [2.19, 5.73, 26.32], [8.26, 6.86, 30.31], [8.79, 0.26, 6.88], [4.83, 2.08, 7.29], [5.78, 3.72, 7.04], [7.95, 2.7, 8.45], [8.48, 7.93, 8.23], [4.59, 9.72, 8.46], [6.8, 4.41, 8.49], [6.06, 6.19, 8.5], [5.81, 0.91, 8.63], [8.03, 10.38, 9.81], [8.39, 5.13, 9.48], [4.66, 6.89, 9.71], [7.05, 1.68, 9.91], [6.07, 3.42, 10.02], [5.63, 8.68, 9.82], [8.41, 2.32, 11.17], [7.94, 7.45, 11.08], [4.65, 4.18, 11.25], [6.99, 9.29, 11.22], [5.59, 5.99, 11.27], [6.09, 0.76, 11.37], [7.88, 4.78, 12.5], [8.44, 9.97, 12.53], [4.67, 1.36, 12.61], [7.0, 6.56, 12.61], [6.07, 8.3, 12.78], [5.6, 3.1, 12.78], [7.93, 2.04, 13.84], [8.41, 7.24, 13.84], [4.67, 8.98, 14.01], [7.0, 3.78, 14.01], [6.12, 5.57, 14.1], [5.55, 0.36, 14.1], [8.41, 4.36, 15.28], [7.93, 9.56, 15.28], [4.67, 6.22, 15.39], [7.0, 1.01, 15.39], [5.6, 8.07, 15.5], [6.07, 2.87, 15.5], [7.89, 6.87, 16.69], [8.45, 1.66, 16.69], [4.67, 3.45, 16.78], [7.0, 8.66, 16.78], [6.07, 10.4, 16.95], [5.6, 5.2, 16.95], [7.93, 4.13, 18.01], [8.41, 9.33, 18.01], [4.67, 0.67, 18.18], [7.0, 5.87, 18.18], [6.12, 7.66, 18.27], [5.55, 2.46, 18.27], [8.41, 6.46, 19.46], [7.93, 1.25, 19.46], [4.67, 8.31, 19.57], [7.0, 3.11, 19.57], [5.6, 10.17, 19.67], [6.07, 4.96, 19.67], [7.89, 8.96, 20.86], [8.45, 3.76, 20.86], [4.67, 5.55, 20.95], [7.0, 0.35, 20.95], [6.07, 2.09, 21.12], [5.6, 7.29, 21.12], [7.93, 6.22, 22.18], [8.41, 1.02, 22.18], [4.7, 2.75, 22.33], [6.99, 7.99, 22.33], [6.07, 9.77, 22.42], [5.57, 4.54, 22.49], [8.42, 8.62, 23.47], [8.03, 3.33, 23.76], [4.61, 0.05, 23.83], [7.23, 5.17, 23.73], [5.63, 1.9, 23.89], [6.1, 6.96, 23.81], [7.93, 0.59, 25.05], [8.29, 5.92, 25.35], [4.76, 7.66, 25.03], [7.07, 2.32, 25.19], [6.35, 4.15, 25.64], [5.76, 9.34, 25.11], [8.08, 7.39, 27.9], [8.05, 2.59, 26.95], [3.32, 5.59, 28.76], [7.06, 9.89, 26.61], [5.92, 1.3, 26.56], [5.7, 6.93, 26.7], [6.62, 4.29, 28.73], [4.53, 4.3, 25.3], [6.07, 8.27, 29.68], [6.32, 4.46, 41.34], [4.76, 7.06, 40.32], [4.77, 4.47, 38.61], [3.21, 7.07, 37.56], [6.32, 4.46, 35.78], [4.77, 7.06, 34.74], [4.76, 4.56, 33.04], [3.1, 7.0, 31.42], [5.06, 4.1, 30.27], [4.57, 8.01, 28.31], [6.32, 9.67, 41.34], [4.76, 1.86, 40.32], [4.77, 9.67, 38.61], [3.21, 1.86, 37.56], [6.32, 9.66, 35.78], [4.77, 1.86, 34.74], [4.68, 9.65, 33.04], [3.23, 1.77, 31.7], [5.11, 10.21, 30.22], [3.21, 2.28, 28.39], [9.43, 4.46, 41.34], [7.87, 7.06, 40.32], [7.88, 4.47, 38.61], [6.32, 7.07, 37.56], [9.44, 4.46, 35.78], [7.88, 7.06, 34.74], [7.9, 4.32, 33.11], [6.33, 7.24, 31.48], [8.1, 4.73, 30.28], [7.28, 5.68, 27.03], [9.43, 9.67, 41.34], [7.87, 1.86, 40.32], [7.88, 9.67, 38.61], [6.32, 1.86, 37.56], [9.44, 9.66, 35.78], [7.88, 1.86, 34.74], [7.8, 9.61, 32.94], [6.36, 1.84, 31.99], [7.95, 9.19, 29.26], [6.5, 2.17, 28.41], [3.2, 4.46, 41.34], [1.65, 7.06, 40.32], [1.66, 4.47, 38.61], [9.43, 7.07, 37.56], [3.21, 4.46, 35.78], [1.66, 7.06, 34.74], [1.63, 4.58, 33.16], [9.51, 7.24, 31.92], [1.69, 4.02, 30.52], [0.67, 7.06, 28.68], [3.2, 9.67, 41.34], [1.65, 1.86, 40.32], [1.66, 9.67, 38.61], [9.43, 1.86, 37.56], [3.21, 9.66, 35.78], [1.66, 1.86, 34.74], [1.67, 9.72, 33.04], [9.37, 1.6, 31.64], [1.98, 9.82, 29.91], [0.01, 1.58, 28.37]], "largest_force_eV_per_A": 0.126}, "notes_on_the_results": {"warnings": ["ZnSb₂O₆'s bare levels, and so the dipole, are those of its partly filled plane, and may be far from a real surface's. So may the line-up, where the crystals hardly bond.", "The Fermi level has reached r²SCAN's own conduction band, whose carriers hold it back, so the barriers are less sure. The edges are read just behind the relaxed atoms.", "A negative barrier's size isn't reliable, since the edges were corrected after the charge had settled, and the k-mesh misses the band's extremum. It means that there is little or no barrier, and that the other is about the gap.", "The joined cell has rearranged, moving an atom of Zn in ZnSb₂O₆ by 4.7 Å and an atom of Zr in Zr by 2.5 Å, and another search could end elsewhere.", "The crystals have begun to react or mix, and the values include that. These atoms have lost at least half of their shortest bonds to their own crystal, and are bonded to the other: 7 O of ZnSb₂O₆ (from Sb to Zr), 2 Sb of ZnSb₂O₆ (from O to Zr), 1 O of ZnSb₂O₆ (from Zn to Zr) and 1 Zr of Zr (from Zr to O).", "In the joined cell, through much of the slab of Zr, some distances between neighbours have changed by about 0.5 Å beyond any strain, so it may no longer have the structure that is named."]}, "run_times": ["structure search with the learned potential PET-MAD and D3 (240 atoms): 788 s on 16 vCPUs (Intel Xeon).", "r²SCAN+rVV10 potentials and edges of a bulk crystal in our DFT code (18 atoms): 7 s on 16 vCPUs (AMD EPYC).", "HSE06 band edges of a bulk crystal in our DFT code (18 atoms): 8 s on 16 vCPUs (AMD EPYC).", "r²SCAN+rVV10 relaxation of a slab in our DFT code, 4 runs (60 to 240 atoms): 55 to 2,992 s each on 16 vCPUs (AMD EPYC, Intel Xeon).", "r²SCAN+rVV10 single point of a slab in our DFT code (240 atoms): 638 s on 60 vCPUs (Intel Xeon).", "r²SCAN+rVV10 single point of a slab in our DFT code, 2 runs (60 to 180 atoms): 67 to 244 s each on 16 vCPUs (AMD EPYC)."]}